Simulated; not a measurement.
{"title": "Diffusion of Mo through TiSi₂, as an interstitial", "series": ["Guests in TiSi₂, between the sites", "Mo in silicides, between the sites"], "method": "Plane-wave PAW DFT in our DFT code, in a neutral periodic cell of the ideal crystal, of fixed size, at 0 K, with no zero-point energy or spin–orbit coupling. The learned potential PET-OMat-S 1.0 proposed starting structures, and gives none of the values. r²SCAN relaxed them with quicker settings: a 2×2×2 k-mesh, a smearing of 0.2 eV, coarser grids, larger cores for a host's late metals, and plane waves that fade out around 390 eV. r²SCAN's energies are single points at those structures, on a 6×6×5 mesh (interpolated from a coarser one) with that cutoff at 450 eV and a search for lower electronic and magnetic states, and are extrapolated from a smearing of 0.1 eV to none. PBEsol, RPBE and optB86b-vdW gave single points on the coarse mesh, with spin only where r²SCAN has moments and with those structures stretched to each one's own lattice, and take r²SCAN's correction for the mesh.", "search": "The potential found 24 forms and tried 76 paths between them. r²SCAN then made 24 relaxations, screened the saddles that could matter by single points, and made 9 climbing-image elastic bands, from bent starts. No saddle's vibrations were calculated. The search lets the guest push out a host atom that stays near, but adds no other defect to the ideal crystal. This is diffusion through the perfect lattice, while in a real film grain boundaries are often much faster.", "definitions": "The migration barrier is the highest saddle of the lowest path found on which the guest can travel without end, over the defect's lowest form. The highest saddle over the guest's own element is the solution energy plus the barrier. The guest comes from body-centred cubic Mo. A relaxation volume is by how much the defect would swell the crystal at a fixed shape (which the bulk modulus also assumes), and directions are on the conventional cell's three axes.", "known_errors": "Interstitials' barriers in compounds haven't been checked against measurements. In tests, a final mesh 1.6 times as dense moved 9 barriers by 0.01 eV on average (0.4% of their size, and 0.03 eV at most), and 21 vacancies' formation energies by 0.03 eV on average (1.4% of their size, and 0.13 eV at most). Cells of twice the size moved 14 barriers by 0.09 eV on average (3.0% of their size, and 0.39 eV at most), and 12 vacancies' formation energies by 0.07 eV on average (2.3% of their size, and 0.29 eV at most). VASP in our DFT code's place moved 7 barriers by 0.01 eV on average (0.3% of their size, and 0.02 eV at most), and 4 vacancies' formation energies by 0.01 eV on average (0.3% of their size, and 0.02 eV at most). The search can miss a lower path or form. Of 53 routes that a test searched again, twice as hard and with other potentials, 4 ended with a saddle or a resting form over 0.1 eV lower, and 2 with one that much higher, by up to 23% of the barrier. ", "host": {"name": "TiSi₂", "structure": "the C54 phase", "space_group": "Fddd (70)", "r²SCAN lattice constants, Å": [4.779, 8.227, 8.523], "r²SCAN bulk modulus, GPa": 151, "supercell": "96 sites, at least 11.85 Å from their images", "formation energy, eV per atom": {"r²SCAN": -0.53, "PBEsol": -0.67, "RPBE": -0.52, "optB86b-vdW": -0.55}, "r²SCAN mean Bader charges, e": {"Ti": 1.25, "Si": -0.62}, "r²SCAN chemical potentials, in eV from the pure elements'": {"Ti-rich": {"Ti": 0.0, "Si": -0.79}, "Si-rich": {"Ti": -1.59, "Si": 0.0}}}, "values": {"migration barrier, eV": {"r²SCAN": 1.29, "PBEsol": 1.24, "RPBE": 1.17, "optB86b-vdW": 1.2}, "solution energy, eV": {"r²SCAN": 2.64, "PBEsol": 2.91, "RPBE": 2.68, "optB86b-vdW": 2.7}, "highest saddle over the guest's own element, eV": {"r²SCAN": 3.93, "PBEsol": 4.16, "RPBE": 3.85, "optB86b-vdW": 3.9}, "directions": "That barrier is for travel in all three dimensions.", "with the guest never resting on a host atom's site": {"lowest such form over the lowest of all, eV": {"r²SCAN": 0.19, "PBEsol": 0.2, "RPBE": 0.17, "optB86b-vdW": 0.18}, "migration barrier from that form, eV": {"r²SCAN": 1.11, "PBEsol": 1.04, "RPBE": 1.01, "optB86b-vdW": 1.03}}, "agreement": "r²SCAN, PBEsol, RPBE and optB86b-vdW put the migration barrier from 1.17 to 1.29 eV, a spread of 9% of r²SCAN's value."}, "rates": {"about": "Each is log₁₀ of a rate in s⁻¹, as ν exp(−E/kT) with that functional's energy. ν is 4.9 THz, the frequency in a sine-shaped well of the limiting hop's r²SCAN height, length and mass. That leaves out the entropy and the number of equivalent hops, which can add two or more decades, and an error of 0.1 eV is 0.75 decades at 400 °C.", "one interstitial's passages over the highest saddle": {"100 °C": {"r²SCAN": -4.8, "PBEsol": -4.1, "RPBE": -3.1, "optB86b-vdW": -3.6}, "400 °C": {"r²SCAN": 3.0, "PBEsol": 3.4, "RPBE": 3.9, "optB86b-vdW": 3.7}, "800 °C": {"r²SCAN": 6.6, "PBEsol": 6.9, "RPBE": 7.2, "optB86b-vdW": 7.0}}}, "the lowest form, in r²SCAN": {"form": "The guest is on a site of Ti, 0.22 Å from its centre. Empty or shared sites: Si (2.7 Å from the guest), Si (2.9 Å from the guest). An atom of Ti (2.5 Å from the guest) lies off the sites, 2.4 Å from an atom of Si. An atom of Si (2.9 Å from the guest) lies off the sites, 2.27 Å from an atom of Si. An atom of Si (4.0 Å from the guest) lies off the sites, 2.26 Å from an atom of Si.", "guest's nearest atoms' distances, Å": {"Si": [2.5, 2.55, 2.55, 2.66, 2.67, 2.68, 2.8, 2.85, 2.91], "Ti": [2.52, 3.04, 3.22]}, "guest's Bader charge, e": 0.1, "guest's Bader volume, Å³": 15.6, "guest's moment, μB": 0.0, "relaxation volume, Å³": 21.2, "atoms around the guest (x y z from it, Å)": "Si 1.06 -0.87 -2.09; Ti -1.93 -1.15 1.14; Si 1.28 0.86 2.03; Si -1.36 0.61 -2.07; Si 2.36 1.24 -0.05; Si 2.26 -1.43 0.07; Si -0.16 2.67 0.04; Si -2.53 1.21 0.02; Si -0.15 -2.85 0.06; Si -0.47 -0.33 2.85; Ti 1.04 1.94 -2.09; Ti -1.34 1.96 2.17; Ti -1.38 -2.16 -2.05; Ti 1.06 -2.20 2.21"}, "the highest saddle, in r²SCAN": {"on a hop in which": "the guest moves 1.38 Å and an atom of Si moves 1.13 Å", "guest's nearest atoms' distances, Å": {"Si": [2.35, 2.38, 2.5, 2.71, 2.9, 2.95, 2.96], "Ti": [2.41, 2.75, 2.75, 3.0]}, "guest's moment, μB": 0.0, "relaxation volume, Å³": 24.0, "atoms around the guest (x y z from it, Å)": "Si 1.75 1.31 0.87; Si -0.96 -0.29 -2.16; Ti -2.16 -1.03 0.23; Si 0.44 -2.44 0.28; Si -1.98 1.83 0.26; Ti -0.76 1.13 2.38; Ti 1.62 1.15 -1.90; Si 1.52 -1.57 -1.90; Si -0.78 -1.61 2.35; Si 1.60 -0.42 2.45; Ti 2.83 -0.97 0.25; Si -0.78 2.42 -1.87; Ti 0.35 3.24 0.25"}, "path": {"about": "Energies here are r²SCAN's with the quicker settings, over form A, which is the lowest with the final ones. These hops can be repeated without end, and each round advances the guest by 2.96 Å along [0 1 -1] on average.", "forms": {"A": {"energy, eV": 0.0, "form": "The guest is on a site of Ti, 0.22 Å from its centre. Empty or shared sites: Si (2.7 Å from the guest), Si (2.9 Å from the guest). An atom of Ti (2.5 Å from the guest) lies off the sites, 2.4 Å from an atom of Si. An atom of Si (2.9 Å from the guest) lies off the sites, 2.27 Å from an atom of Si. An atom of Si (4.0 Å from the guest) lies off the sites, 2.26 Å from an atom of Si."}, "B": {"energy, eV": 0.22, "form": "The guest lies off the sites, 1.26 Å from the nearest. Empty or shared sites: Si (1.3 Å from the guest), Si (1.3 Å from the guest). An atom of Si (2.4 Å from the guest) lies off the sites, 2.27 Å from an atom of Si. An atom of Si (2.4 Å from the guest) lies off the sites, 2.27 Å from an atom of Si."}, "C": {"energy, eV": 0.99, "form": "The guest lies off the sites, 0.99 Å from the nearest. Empty or shared sites: Si (1.0 Å from the guest), Si (3.5 Å from the guest). An atom of Si (2.4 Å from the guest) lies off the sites, 2.25 Å from an atom of Si. An atom of Si (3.9 Å from the guest) lies off the sites, 2.25 Å from an atom of Si."}}, "hops": [{"from": "B", "to": "C", "in which": "the guest moves 1.38 Å and an atom of Si moves 1.13 Å", "top, eV": 1.32}, {"from": "C", "to": "C", "in which": "an atom of Si moves 1.24 Å, an atom of Si moves 1.24 Å, an atom of Si moves 1.01 Å and an atom of Si moves 1.01 Å", "top, eV": 1.14}, {"from": "C", "to": "B", "in which": "the guest moves 1.38 Å and an atom of Si moves 1.13 Å", "top, eV": 1.32}]}, "run_times": ["r²SCAN relaxation of the perfect supercell, in our DFT code (96 atoms): 31 s on 16 vCPUs (AMD EPYC).", "r²SCAN single points at the full cutoff, on the fine mesh with a search for lower electronic states, and on the coarse mesh, in our DFT code, 6 runs (96 to 97 atoms): 315 to 595 s each on 16 vCPUs (AMD EPYC).", "single points in PBEsol, RPBE, optB86b-vdW, in our DFT code, 2 runs (96 to 97 atoms): 58 to 474 s each on 8 vCPUs (AMD EPYC).", "relaxations of a reference crystal or molecule in each functional, in our DFT code, 8 runs (1 to 8 atoms): 5 to 98 s each on 8 vCPUs (AMD EPYC).", "a search for forms and paths with the learned potential PET-OMat-S 1.0, which only proposes structures, 2 runs (97 atoms): 901 to 940 s each on 8 vCPUs (AMD EPYC).", "a stretch of the search for the lowest path, which is many r²SCAN relaxations and elastic bands, in our DFT code, 2 runs (97 atoms): 637 to 2,874 s each on 16 vCPUs (AMD EPYC)."]}